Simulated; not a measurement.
{"material": "Cmcm TiSi₂(010) on P4/nmm PbClF(001)", "family": "metals on semiconductors and insulators", "design": {"substrate": "PbClF", "film": "TiSi2 Cmcm", "fit": 1}, "method": "One abrupt interface between two stoichiometric slabs in vacuum, at 0 K, with the film strained to the substrate. Indices are on the axes of each space group's standard setting. Each crystal was relaxed beforehand in r²SCAN+rVV10 in VASP. The learned potential PET-MAD ranked its faces and endings, and with D3 chose the arrangement, and but for magnetic metals and some other magnets set the film's thinning and inner displacements and each slab's far face, which DFT holds as they are. r²SCAN+rVV10 in our DFT code (PAW, 480 eV, dipole correction) relaxed up to 6 Å on each side of the interface, and the same atoms of each slab alone, for up to three pairs of endings. The values are those of the pair with the highest work of separation less the cost of its two cuts, which is the potential's less what the bare slabs gain in DFT. Band edges are those of the unstrained bulk crystals in HSE06, plus any spin–orbit shift from r²SCAN in VASP, lined up by the atoms' potentials in each slab's middle, and followed to the interface along any field there.", "check_against_measurements": {"summary": "The barriers were compared with published measurements on 249 pairs, whatever face was measured and with a pair's two barriers related by its measured gap, and were 0.45 eV off for electrons and 0.53 for holes (root mean square), with the largest misses on wide gaps. Their differences between two substrates under one metal beat predicting none, though for electrons only narrowly without the gaps of over 5 eV, but those between two metals on one substrate didn't: they were 0.44 eV off against 0.38, though 70% of those measured at 0.2 eV or more had the right sign. The works were compared with those of 62 pairs, mostly from liquid drops on ceramics or glass and then raised by 28% (the median by which the solid metals' calculated surface energies exceed their liquids' measured surface tensions), and were 0.76 J/m² too high on average, most of all on nitrides, SiC and diamond, and their differences were worse than predicting none (1.04 against 0.54 J/m²). The dipole is unchecked. Where two metals' barriers were calculated to differ by 0.65 eV or more, the measured difference was typically a third of that, so a ranking of metals is the calculation's, and may not hold in real contacts. The 25 electron barriers that were calculated at 0.6 eV or less, with 1.5 eV or more for holes, were 0.5 eV too low on average. About a fifth of the library was added after this comparison: most of its magnets, ordered alloys and semimetals, every crystal of over 24 atoms, and those with Pr, Nd or a noble gas. Eleven electron barriers with those metals, seven of them Cr's, were then 0.77 eV off, or 0.43 without Cr on BN, which was 2.2 eV too low. Three more were stopped unfinished.", "properties": {"electron barrier": {"bar": "missed, with an error in a change of substrate of 0.63 eV, against a bar of 0.40 and 1.31 for predicting no change", "least_change_taken_as_resolved": "0.65 eV"}, "hole barrier": {"bar": "missed, with an error in a change of substrate of 0.80 eV, against a bar of 0.40 and 1.71 for predicting no change", "least_change_taken_as_resolved": "0.8 eV"}}, "failed": {"a barrier's change between two metals on one substrate": "an error of 0.44 eV, against a bar of 0.40 and 0.38 for predicting no change", "work of separation": "an error in a change of 1.04 J/m², against a bar of 0.45 and 0.54 for predicting no change"}}, "warnings": ["Nothing tests how far the two crystals would react in time, or whether this interface could be grown. Other faces, endings or oxygen contents can give very different values."], "caution": "Some of these results are doubtful; see the notes after them.", "substrate": {"formula": "PbClF", "space_group": "P4/nmm", "lattice_lengths_A": [4.088, 4.088, 7.194], "face": "(001)", "cells_in_the_ending": 1, "outer_planes_before_relaxing": "Cl, Pb at 1.0 Å, F₂ at 2.5 Å", "on_the_relaxed_bare_face": "each element's outermost atom lies at a depth of 0.0 Å for Cl, 1.1 Å for Pb and 2.6 Å for F", "r2scan_rvv10_gap_without_spin_orbit_coupling_eV": 3.88, "spin_orbit_coupling_included": true, "bare_ionisation_energy_eV": 8.17}, "film": {"formula": "TiSi2", "space_group": "Cmcm", "lattice_lengths_A": [3.522, 13.501, 3.563], "face": "(010)", "cells_in_the_ending": 1, "outer_planes_before_relaxing": "Ti, Si at 0.6 Å, Si at 2.2 Å, Ti at 2.8 Å", "on_the_relaxed_bare_face": "each element's outermost atom lies at a depth of 0.0 Å for Ti and 0.1 Å for Si", "note": "The lattice lengths are the unstrained crystal's, and the bare levels the strained film's.", "bare_work_function_eV": 3.68}, "fit": "5 cells of TiSi₂(010) on 4 of PbClF(001), with [10-2] along [100], in 66.8 Å² and 132 atoms; the film is strained by +3.8% and +2.6% in the plane and −1.4% along its normal", "values": {"hole_barrier_eV": 3.65, "work_of_separation_J_per_m2": 0.68, "shortest_distance_across_A": 2.61, "interface_dipole_eV": -0.83}, "standard_errors": {}, "definitions": {"hole_barrier_eV": "The Fermi level less the substrate's valence edge.", "work_of_separation_J_per_m2": "The energy to part the interface into two relaxed slabs, with the film still strained.", "shortest_distance_across_A": "The shortest distance between an atom of the substrate and one of the film.", "interface_dipole_eV": "How far joining raises the film's levels against the substrate's, from where a common vacuum level puts them."}, "search": ["the learned potential PET-MAD, with D3's dispersion, relaxed 30 placings of 3 pairs of endings, and has a work of separation of 0.73 J/m² for this one", "PbClF ends, before relaxing and in one cell of its face, in Cl, Pb at 1.0 Å, F₂ at 2.5 Å", "TiSi₂ ends, before relaxing and in one cell of its face, in Ti, Si at 0.6 Å, Si at 2.2 Å, Ti at 2.8 Å"], "bonding": "shortest distance across 2.61 Å (Ti–Cl, the film's atom first); contacts within 1.17 times their covalent radii and 0.7 Å of both atoms' shortest: Ti–Cl 6.0 per nm² at 2.61–2.65 Å, Ti–Pb 3.0 per nm² at 3.29–3.30 Å", "structure": {"cell_A": [[8.175, 0.0, 0.0], [0.0, 8.175, 0.0], [0.0, 0.0, 48.0]], "symbols": "Cl Pb F F Pb Cl Cl Pb F F Pb Cl Cl Pb F F Pb Cl Cl Pb F F Pb Cl Cl Pb F F Pb Cl Cl Pb F F Pb Cl Cl Pb F F Pb Cl Cl Pb F F Pb Cl Cl Pb F F Pb Cl Cl Pb F F Pb Cl Cl Pb F F Pb Cl Cl Pb F F Pb Cl Si Si Ti Si Si Ti Si Si Ti Si Si Ti Si Si Ti Si Si Ti Si Si Ti Si Si Ti Si Si Ti Si Si Ti Si Si Ti Si Si Ti Si Si Ti Si Si Ti Si Si Ti Si Si Ti Si Si Ti Si Si Ti Si Si Ti Si Si Ti", "substrate_atoms": 72, "positions_from_the_learned_potential_A": [[2.05, 0.0, 7.32], [8.17, 2.04, 8.4], [0.0, 0.01, 9.9], [2.05, 2.05, 9.9], [2.04, 0.0, 11.38], [0.0, 2.04, 12.45], [2.04, 0.0, 14.59], [0.0, 2.04, 15.64], [0.0, 0.0, 17.12], [2.04, 2.04, 17.12], [2.04, 0.0, 18.6], [0.0, 2.04, 19.64], [2.04, 0.0, 21.78], [8.14, 2.08, 22.8], [8.15, 8.15, 24.43], [2.06, 2.01, 24.33], [2.04, 0.0, 25.72], [0.4, 1.9, 27.16], [2.05, 4.09, 7.32], [8.17, 6.12, 8.4], [0.0, 4.09, 9.9], [2.05, 6.14, 9.9], [2.04, 4.09, 11.38], [0.0, 6.13, 12.45], [2.04, 4.09, 14.59], [0.0, 6.13, 15.64], [0.0, 4.09, 17.12], [2.04, 6.13, 17.12], [2.04, 4.09, 18.6], [0.0, 6.13, 19.64], [2.04, 4.09, 21.78], [8.12, 6.09, 22.82], [0.11, 4.07, 24.24], [2.03, 6.17, 24.32], [2.04, 4.09, 25.63], [0.07, 5.91, 27.13], [6.14, 0.0, 7.32], [4.08, 2.04, 8.4], [4.09, 0.01, 9.9], [6.13, 2.05, 9.9], [6.13, 0.0, 11.38], [4.09, 2.04, 12.45], [6.13, 0.0, 14.59], [4.09, 2.04, 15.64], [4.09, 0.0, 17.12], [6.13, 2.04, 17.12], [6.13, 0.0, 18.6], [4.09, 2.04, 19.64], [6.13, 0.0, 21.78], [4.12, 2.09, 22.81], [4.1, 0.02, 24.42], [6.15, 1.88, 24.33], [6.13, 0.0, 25.65], [4.01, 2.28, 27.13], [6.14, 4.09, 7.32], [4.08, 6.12, 8.4], [4.09, 4.09, 9.9], [6.13, 6.14, 9.9], [6.13, 4.09, 11.38], [4.09, 6.13, 12.45], [6.13, 4.09, 14.59], [4.09, 6.13, 15.64], [4.09, 4.09, 17.12], [6.13, 6.13, 17.12], [6.13, 4.09, 18.6], [4.09, 6.13, 19.64], [6.13, 4.09, 21.78], [4.11, 6.1, 22.8], [3.97, 4.11, 24.25], [6.11, 6.31, 24.33], [6.13, 4.09, 26.9], [3.68, 6.29, 27.16], [4.48, 7.37, 40.68], [2.04, 0.0, 40.66], [3.67, 0.82, 38.67], [2.85, 6.54, 38.23], [2.85, 2.46, 36.61], [2.04, 0.01, 36.03], [3.67, 0.83, 34.1], [2.85, 6.55, 34.07], [4.48, 7.35, 32.14], [2.04, 0.01, 31.57], [3.64, 0.78, 29.96], [1.13, 1.66, 29.55], [1.21, 5.73, 40.68], [6.94, 6.54, 40.66], [0.4, 7.36, 38.67], [7.76, 4.91, 38.23], [7.76, 0.82, 36.61], [6.94, 6.55, 36.03], [0.4, 7.36, 34.1], [7.76, 4.91, 34.06], [1.23, 5.72, 32.11], [6.94, 6.54, 31.55], [0.44, 7.4, 29.95], [6.13, 0.01, 29.73], [6.12, 4.1, 40.68], [3.67, 4.91, 40.66], [5.31, 5.73, 38.67], [4.49, 3.27, 38.23], [4.49, 7.36, 36.61], [3.67, 4.91, 36.03], [5.31, 5.73, 34.1], [4.48, 3.28, 34.06], [6.12, 4.1, 32.1], [3.68, 4.9, 31.5], [5.36, 5.65, 29.86], [2.94, 6.52, 29.55], [2.85, 2.46, 40.68], [0.4, 3.27, 40.66], [2.04, 4.09, 38.67], [1.22, 1.64, 38.23], [1.22, 5.73, 36.61], [0.4, 3.28, 36.03], [2.04, 4.1, 34.09], [1.22, 1.65, 34.07], [2.85, 2.46, 32.11], [0.39, 3.3, 31.49], [2.04, 4.09, 29.88], [7.81, 5.0, 29.53], [7.75, 0.83, 40.68], [5.31, 1.64, 40.66], [6.94, 2.46, 38.67], [6.12, 0.0, 38.23], [6.12, 4.09, 36.61], [5.31, 1.64, 36.03], [6.93, 2.47, 34.1], [6.12, 0.01, 34.07], [7.77, 0.84, 32.14], [5.31, 1.65, 31.55], [6.9, 2.54, 29.86], [4.44, 3.19, 29.53]], "relaxed_positions_A": [[2.05, 0.0, 7.32], [8.17, 2.04, 8.4], [0.0, 0.01, 9.9], [2.05, 2.05, 9.9], [2.04, 0.0, 11.38], [0.0, 2.04, 12.45], [2.04, 0.0, 14.59], [0.0, 2.04, 15.64], [0.0, 0.0, 17.12], [2.04, 2.04, 17.12], [2.04, 0.0, 18.6], [0.0, 2.04, 19.64], [2.04, 0.0, 21.78], [8.15, 2.07, 22.85], [8.15, 8.14, 24.45], [2.07, 1.99, 24.33], [2.04, 0.0, 25.82], [0.28, 2.0, 27.03], [2.05, 4.09, 7.32], [8.17, 6.12, 8.4], [0.0, 4.09, 9.9], [2.05, 6.14, 9.9], [2.04, 4.09, 11.38], [0.0, 6.13, 12.45], [2.04, 4.09, 14.59], [0.0, 6.13, 15.64], [0.0, 4.09, 17.12], [2.04, 6.13, 17.12], [2.04, 4.09, 18.6], [0.0, 6.13, 19.64], [2.04, 4.09, 21.78], [8.14, 6.1, 22.86], [0.1, 4.07, 24.23], [2.02, 6.19, 24.33], [2.04, 4.09, 25.64], [0.07, 5.89, 27.06], [6.14, 0.0, 7.32], [4.08, 2.04, 8.4], [4.09, 0.01, 9.9], [6.13, 2.05, 9.9], [6.13, 0.0, 11.38], [4.09, 2.04, 12.45], [6.13, 0.0, 14.59], [4.09, 2.04, 15.64], [4.09, 0.0, 17.12], [6.13, 2.04, 17.12], [6.13, 0.0, 18.6], [4.09, 2.04, 19.64], [6.13, 0.0, 21.78], [4.12, 2.08, 22.86], [4.1, 0.04, 24.45], [6.15, 1.86, 24.34], [6.13, 0.0, 25.69], [4.01, 2.29, 27.07], [6.14, 4.09, 7.32], [4.08, 6.12, 8.4], [4.09, 4.09, 9.9], [6.13, 6.14, 9.9], [6.13, 4.09, 11.38], [4.09, 6.13, 12.45], [6.13, 4.09, 14.59], [4.09, 6.13, 15.64], [4.09, 4.09, 17.12], [6.13, 6.13, 17.12], [6.13, 4.09, 18.6], [4.09, 6.13, 19.64], [6.13, 4.09, 21.78], [4.11, 6.11, 22.85], [3.98, 4.11, 24.23], [6.11, 6.31, 24.34], [6.13, 4.09, 26.76], [3.8, 6.18, 27.03], [4.48, 7.37, 40.68], [2.04, 0.0, 40.65], [3.67, 0.82, 38.67], [2.86, 6.54, 38.22], [2.86, 2.46, 36.61], [2.04, 0.01, 36.03], [3.67, 0.83, 34.08], [2.86, 6.55, 34.05], [4.48, 7.37, 32.12], [2.04, 0.01, 31.5], [3.65, 0.79, 29.89], [1.16, 1.63, 29.46], [1.21, 5.73, 40.68], [6.94, 6.54, 40.65], [0.4, 7.36, 38.67], [7.76, 4.91, 38.22], [7.76, 0.82, 36.61], [6.94, 6.55, 36.03], [0.4, 7.36, 34.08], [7.77, 4.91, 34.05], [1.23, 5.71, 32.09], [6.96, 6.53, 31.53], [0.43, 7.39, 29.89], [6.13, 0.01, 29.73], [6.12, 4.1, 40.68], [3.67, 4.91, 40.65], [5.31, 5.73, 38.67], [4.49, 3.27, 38.22], [4.49, 7.36, 36.61], [3.67, 4.91, 36.03], [5.31, 5.72, 34.08], [4.48, 3.28, 34.05], [6.13, 4.09, 32.09], [3.67, 4.91, 31.43], [5.33, 5.72, 29.88], [2.91, 6.55, 29.46], [2.85, 2.46, 40.68], [0.4, 3.27, 40.65], [2.04, 4.09, 38.67], [1.22, 1.64, 38.22], [1.22, 5.73, 36.61], [0.4, 3.28, 36.03], [2.04, 4.09, 34.07], [1.22, 1.64, 34.05], [2.85, 2.48, 32.09], [0.41, 3.28, 31.43], [2.04, 4.09, 29.81], [7.75, 4.98, 29.49], [7.75, 0.83, 40.68], [5.31, 1.64, 40.65], [6.94, 2.46, 38.67], [6.13, 0.0, 38.22], [6.13, 4.09, 36.61], [5.31, 1.64, 36.03], [6.94, 2.47, 34.08], [6.13, 0.01, 34.07], [7.77, 0.82, 32.12], [5.29, 1.65, 31.53], [6.92, 2.46, 29.88], [4.51, 3.21, 29.49]], "largest_force_eV_per_A": 0.063}, "notes_on_the_results": {"known_limit": "Against measurements of liquid metals on crystals with a gap, this method's works of separation did worse than predicting no change. They are those of ideal, clean faces, and can be many times the measured ones, above all on diamond, SiC and nitrides. ", "warnings": ["The crystals have begun to react or mix, and the values include that. These atoms have lost at least half of their shortest bonds to their own crystal, and are bonded to the other: 1 Pb of PbClF (from F to Ti)."]}, "run_times": ["structure search with the learned potential PET-MAD and D3 (132 atoms): 269 s on 16 vCPUs (Intel Xeon).", "r²SCAN+rVV10 potentials and edges of a bulk crystal in our DFT code (6 atoms): 6 s on 16 vCPUs (AMD EPYC).", "HSE06 band edges of a bulk crystal in our DFT code (6 atoms): 7 s on 16 vCPUs (AMD EPYC).", "r²SCAN+rVV10 relaxation of a slab in our DFT code, 7 runs (60 to 132 atoms): 25 to 273 s each on 16 vCPUs (AMD EPYC).", "r²SCAN+rVV10 single point of a slab in our DFT code, 7 runs (60 to 132 atoms): 30 to 186 s each on 16 vCPUs (AMD EPYC, Intel Xeon)."]}